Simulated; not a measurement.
{"property": "how strain changes a point defect's energies", "host": "α-Al2O3", "formula": "Al2O3", "defect": "Sc on a site of Al", "symbol": "Sc_Al", "method": "Plane-wave PAW DFT, in a supercell of 190 sites with one k-point away from Γ, Gaussian smearing of 0.01 eV and no symmetry, at 0 K and without vibrations, dispersion or spin–orbit coupling. Each charge starts from its own lowest site, structure and spin, which a search of many sites, rebonded shapes and random moves had found in r²SCAN and HSE06, without strain. HSE06 relaxed the atoms to 0.005 eV/Å without strain, and to 0.01 at each strain of the series. DD-r²SCAN, r²SCAN and HSEsol each moved the atoms again, without strain. Each method has its own lattice and elastic constants, and its cutoff's middle is 510 eV in HSE06, 570 eV in DD-r²SCAN, 570 eV in r²SCAN and 570 eV in HSEsol. DD-r²SCAN is a dielectric-dependent global hybrid on r²SCAN, whose 32.2% of exact exchange is the inverse of r²SCAN's optical permittivity. G₀W₀ gives only the slope of the host's gap, on r²SCAN's orbitals and lattice and among 4×4×4 k-points. Each relaxed cell was searched for lower electronic states, with an open shell's net spin held. A strained one starts from the unstrained structure and magnetic order, so another form may come lower under strain. Dipoles come from the stress less the perfect supercell's, averaged over the defect's own symmetry. Charged formation energies have Kumagai and Oba's correction, with r²SCAN's static permittivity and its slope in the strain. Their dipoles take the band edge's own slope, in place of the program's estimated offset.", "known_error": "Against measurements, and as a share of their mean size, HSE06 missed the volumes of 12 dopants in Si, Ge, GaAs and diamond by 20% on average, the pressure shifts of 16 levels in Si, Ge, GaAs and InP by 19%, and the traceless dipoles of 6 defects in Si and diamond by 26%, with every clear sign right. Most of those levels' shifts are largely the band's own. No other host was checked, and so no oxide or nitride.", "definitions": "Strain and stress are positive in tension. The conventional cell's a lies along x and its b in the plane of x and y, and tensors are listed as xx, yy, zz, yz, xz and xy. The elastic dipole is minus the formation energy's slope in the strain, with the atoms' chemical potentials fixed. The relaxation volume is that energy's slope in the pressure, where 1 Å³ is 6.24 meV/GPa. It's the crystal's change of volume at a fixed number of sites. An atom's listed neighbours are only its nearest, and may leave out bonds that are over about a tenth longer. A charged defect's values depend on where its electrons go, and have the Fermi level tied to the valence band's top unless they name the conduction band. Where a strain splits either edge, dipoles and slopes take its mean, while the series takes the highest valence state and the lowest conduction one. Under biaxial strain the crystal is a film on the named plane with a free face, and under uniaxial stress a bar along the named direction with free sides, both by linear elasticity. Slopes are for the printed orientation under each equivalent plane or direction. The series takes at each sign the one that lowers the energy most, as if the defect could turn. Each charge is oriented and turned by itself, so the difference of two charges' printed slopes needn't be a level's. The values hold only for the printed form and its copies under the host's symmetry. Any form on an unlike site or along an unlike bond wasn't strained, though it can lie close in energy and have slopes of the other sign.", "notes": ["All the methods share a supercell and k-point that needn't have the host's symmetry. Where an unpaired electron has nearly equal orbitals to choose from, that can pick one or turn the dipole.", "r²SCAN has no value for the charge +1, since a carrier spread over the supercell."], "host_crystal": {"space_group": "R-3c", "a_b_c_Å": {"HSE06": [4.753, 4.753, 12.98], "DD-r²SCAN": [4.719, 4.719, 12.89], "r²SCAN": [4.759, 4.759, 12.996], "HSEsol": [4.73, 4.73, 12.906]}, "volume_per_atom_Å3": {"HSE06": 8.46, "DD-r²SCAN": 8.29, "r²SCAN": 8.5, "HSEsol": 8.34}, "bulk_modulus_GPa": {"HSE06": 258, "DD-r²SCAN": 277, "r²SCAN": 255, "HSEsol": 266}, "elastic_constants_in_HSE06_GPa": {"C11": 500, "C12": 166, "C13": 121, "C14": 21, "C24": -21, "C33": 503, "C44": 150, "C56": 21, "C66": 167}, "band_gap_eV": {"HSE06": 8.17, "DD-r²SCAN": 10.51, "r²SCAN": 7.15, "HSEsol": 8.29}, "gap_under_pressure_meV_per_GPa": {"HSE06": 51.3, "DD-r²SCAN": 50.2, "r²SCAN": 49.6, "HSEsol": 49.6, "G₀W₀": 56.8}, "dipole_to_add_per_unit_charge_for_the_conduction_band_in_HSE06_eV": [17.6, 17.6, 5.3, 0.0, 0.0, 0.0]}, "states": [{"charge": 1, "net_spin_μB": 1, "structure_in_HSE06": {"point_group_within_0.04_Å": "1", "in_words": "One Sc has 6 O at 1.97 to 2.12 Å and 3 Al at 2.77 to 2.85 Å, and lies on a site of Al, which in the perfect crystal has 6 neighbours at a mean 1.91 Å. The host's other largest moves are O by 0.30 Å. The largest moments, in μB, are 0.56 on O and 0.25 on O.", "nearest_atoms_Å": ["Sc 0.00 0.00 0.00", "O 1.81 -0.14 0.77", "O -0.99 -1.52 0.77", "O -0.79 1.71 0.77", "O -1.50 -0.05 -1.48", "O 0.78 -1.30 -1.48", "O 0.74 1.30 -1.50", "Al 0.01 -0.03 -2.77", "Al 0.01 2.76 -0.66", "Al -2.40 -1.42 -0.61", "O -0.77 4.19 0.52", "O -1.60 5.36 -1.39"]}, "Bader_charges_and_volumes_in_HSE06": "Sc +2.13 e and 7.7 Å³; the perfect host's Al +2.59 e and 3.1 Å³; the perfect host's O -1.72 e and 12.0 Å³", "elastic_dipole_eV": {"HSE06": [14.2, 13.2, 18.0, 0.5, 0.7, -0.4], "DD-r²SCAN": [15.7, 14.3, 20.1, -0.1, 2.3, -1.2], "HSEsol": [14.1, 13.2, 17.7, 0.6, 0.4, -0.3]}, "relaxation_volume_Å3": {"HSE06": 9.5, "DD-r²SCAN": 9.7, "HSEsol": 9.1}, "relaxation_volume_with_the_Fermi_level_at_the_conduction_band_Å3": {"HSE06": 17.7, "DD-r²SCAN": 17.8, "HSEsol": 17.1}, "slopes_of_the_formation_energy": {"meV_per_%_of_biaxial_strain": {"(0 0 1)": {"HSE06": -188, "DD-r²SCAN": -202, "HSEsol": -184}}, "meV_per_%_of_strain_under_uniaxial_stress": {"[1 0 0]": {"HSE06": -71, "DD-r²SCAN": -80, "HSEsol": -70}, "[0 1 0]": {"HSE06": -69, "DD-r²SCAN": -84, "HSEsol": -66}, "[1 1 0]": {"HSE06": -57, "DD-r²SCAN": -50, "HSEsol": -59}}}}, {"charge": 0, "net_spin_μB": 0, "structure_in_HSE06": {"point_group_within_0.1_Å": "3", "in_words": "One Sc has 6 O at 1.97 to 2.12 Å and 4 Al at 2.76 to 2.85 Å, and lies on a site of Al, which in the perfect crystal has 6 neighbours at a mean 1.91 Å.", "nearest_atoms_Å": ["Sc 0.00 0.00 0.00", "O -0.80 1.63 0.78", "O 1.81 -0.12 0.78", "O -1.01 -1.51 0.78", "O 0.78 -1.29 -1.48", "O -1.51 -0.03 -1.48", "O 0.72 1.32 -1.48", "Al 0.00 0.00 -2.76", "Al -0.01 2.79 -0.60", "Al 2.42 -1.39 -0.60", "Al -2.41 -1.40 -0.60"]}, "Bader_charges_and_volumes_in_HSE06": "Sc +2.13 e and 7.6 Å³", "elastic_dipole_eV": {"HSE06": [13.5, 13.5, 10.6, 0.0, 0.0, 0.0], "DD-r²SCAN": [14.7, 14.7, 11.4, 0.0, 0.0, 0.0], "r²SCAN": [13.5, 13.5, 10.4, 0.0, 0.0, 0.0], "HSEsol": [13.6, 13.6, 10.4, 0.0, 0.0, 0.0]}, "relaxation_volume_Å3": {"HSE06": 7.8, "DD-r²SCAN": 7.8, "r²SCAN": 7.8, "HSEsol": 7.5}, "slopes_of_the_formation_energy": {"meV_per_%_of_biaxial_strain": {"(0 0 1)": {"HSE06": -220, "DD-r²SCAN": -240, "r²SCAN": -220, "HSEsol": -219}}, "meV_per_%_of_strain_under_uniaxial_stress": {"[1 0 0], [0 1 0], [1 1 0]": {"HSE06": -77, "DD-r²SCAN": -85, "r²SCAN": -78, "HSEsol": -77}}}}, {"charge": -1, "net_spin_μB": 1, "structure_in_HSE06": {"point_group_within_0.04_Å": "1", "in_words": "One Sc has 6 O at 2.01 to 2.20 Å and 4 Al at 2.73 to 2.86 Å, and lies on a site of Al, which in the perfect crystal has 6 neighbours at a mean 1.91 Å. The largest moments, in μB, are 0.72 on Sc.", "nearest_atoms_Å": ["Sc 0.00 0.00 0.00", "O 0.80 1.68 0.75", "O 1.04 -1.61 0.77", "O -1.93 -0.15 0.76", "O -0.82 -1.31 -1.52", "O 1.52 -0.06 -1.56", "O -0.78 1.35 -1.55", "Al -0.03 0.00 -2.73", "Al 2.35 -1.40 -0.61", "Al -0.03 2.75 -0.63", "Al -2.43 -1.38 -0.61"]}, "Bader_charges_and_volumes_in_HSE06": "Sc +1.59 e and 9.3 Å³", "elastic_dipole_eV": {"HSE06": [22.2, 21.7, 8.4, -1.4, 0.2, -0.7], "DD-r²SCAN": [23.6, 23.3, 9.4, -1.5, 0.1, -0.6], "r²SCAN": [22.9, 22.9, 5.6, 0.0, 0.0, 0.0], "HSEsol": [22.2, 21.7, 7.7, -1.4, 0.2, -0.7]}, "relaxation_volume_Å3": {"HSE06": 10.7, "DD-r²SCAN": 10.7, "r²SCAN": 10.5, "HSEsol": 10.2}, "relaxation_volume_with_the_Fermi_level_at_the_conduction_band_Å3": {"HSE06": 2.4, "DD-r²SCAN": 2.6, "r²SCAN": 2.6, "HSEsol": 2.2}, "slopes_of_the_formation_energy": {"meV_per_%_of_biaxial_strain": {"(0 0 1)": {"HSE06": -399, "DD-r²SCAN": -424, "r²SCAN": -432, "HSEsol": -400}}, "meV_per_%_of_strain_under_uniaxial_stress": {"[1 0 0]": {"HSE06": -146, "DD-r²SCAN": -154, "r²SCAN": -152, "HSEsol": -147}, "[0 1 0]": {"HSE06": -145, "DD-r²SCAN": -154, "r²SCAN": -152, "HSEsol": -146}, "[1 1 0]": {"HSE06": -129, "DD-r²SCAN": -140, "r²SCAN": -152, "HSEsol": -130}}}}], "levels": [{"transition": "(+1/0)", "above_the_valence_band_eV": {"HSE06": 0.17, "DD-r²SCAN": 1.11, "HSEsol": 0.12}, "growth_of_its_distance_from_the_valence_band_meV_per_GPa": {"HSE06": -11, "DD-r²SCAN": -12, "HSEsol": -10}, "growth_of_its_distance_from_the_conduction_band_meV_per_GPa": {"HSE06": 62, "DD-r²SCAN": 62, "HSEsol": 60}}, {"transition": "(0/-1)", "above_the_valence_band_eV": {"HSE06": 7.67, "DD-r²SCAN": 8.78, "r²SCAN": 6.87, "HSEsol": 7.74}, "growth_of_its_distance_from_the_valence_band_meV_per_GPa": {"HSE06": 18, "DD-r²SCAN": 18, "r²SCAN": 17, "HSEsol": 17}, "growth_of_its_distance_from_the_conduction_band_meV_per_GPa": {"HSE06": 33, "DD-r²SCAN": 32, "r²SCAN": 33, "HSEsol": 33}}], "agreement_of_the_methods": "Each of the defect's volumes and slopes has 3 to 4 methods. Of the 19 that aren't close to zero, they agree on every sign, and their range is a median 8% of the largest size. They agree on the order of the charges' volumes.", "series_in_HSE06": {"hydrostatic_pressure": {"volume_change_%": [-1.5, 0.0, 1.5], "pressure_GPa": [3.99, 0.0, -3.74], "band_gap_eV": [8.369, 8.17, 7.973], "charge_+1": {"change_in_formation_energy_meV": [230, 0, -225], "the_same_at_the_conduction_band_meV": [429, 0, -422], "mean_distance_from_Sc_to_its_6_nearest_O_Å": [2.044, 2.052, 2.061]}, "charge_0": {"change_in_formation_energy_meV": [190, 0, -184], "mean_distance_from_Sc_to_its_6_nearest_O_Å": [2.036, 2.044, 2.053]}, "charge_-1": {"change_in_formation_energy_meV": [258, 0, -255], "mean_distance_from_Sc_to_its_6_nearest_O_Å": [2.105, 2.116, 2.127]}, "(+1/0)_above_the_valence_band_eV": [0.135, 0.175, 0.215], "(0/-1)_above_the_valence_band_eV": [7.734, 7.666, 7.596]}, "biaxial_strain_on_(0 0 1)": {"strain_%": [-2.0, -1.0, 0.0, 1.0, 2.0], "stress_GPa": [-13.01, -6.29, 0.0, 5.88, 11.37], "volume_change_per_unit_strain": 1.52, "band_gap_eV": [8.594, 8.408, 8.17, 7.843, 7.519], "rise_of_the_valence_top_beyond_its_mean_slope_meV": [222, 88, 0, -2, -6], "charge_+1": {"change_in_formation_energy_meV": [577, 271, 0, -190, -383], "the_same_at_the_conduction_band_meV": [1001, 509, 0, -517, -1034], "mean_distance_from_Sc_to_its_6_nearest_O_Å": [2.033, 2.042, 2.052, 2.063, 2.073]}, "charge_0": {"change_in_formation_energy_meV": [451, 223, 0, -217, -428], "mean_distance_from_Sc_to_its_6_nearest_O_Å": [2.023, 2.033, 2.044, 2.055, 2.066]}, "charge_-1": {"change_in_formation_energy_meV": [555, 305, 0, -418, -836], "mean_distance_from_Sc_to_its_6_nearest_O_Å": [2.089, 2.103, 2.116, 2.127, 2.139]}, "(+1/0)_above_the_valence_band_eV": [0.049, 0.126, 0.175, 0.148, 0.13], "(0/-1)_above_the_valence_band_eV": [7.771, 7.749, 7.666, 7.464, 7.258]}, "uniaxial_stress_along_[1 0 0]_unless_another_is_named": {"strain_%": [-1.0, 0.0, 1.0], "stress_GPa": [-4.3, 0.0, 4.23], "volume_change_per_unit_strain": 0.53, "band_gap_eV": [8.242, 8.17, 8.053], "rise_of_the_valence_top_beyond_its_mean_slope_meV": [40, 0, 0], "charge_+1": {"direction": ["[1 1 0]", null, "[1 0 0]"], "change_in_formation_energy_meV": [93, 0, -70], "the_same_at_the_conduction_band_meV": [165, 0, -187], "mean_distance_from_Sc_to_its_6_nearest_O_Å": [2.049, 2.052, 2.056]}, "charge_0": {"change_in_formation_energy_meV": [77, 0, -77], "mean_distance_from_Sc_to_its_6_nearest_O_Å": [2.04, 2.044, 2.048]}, "charge_-1": {"direction": ["[1 1 0]", null, "[1 0 0]"], "change_in_formation_energy_meV": [86, 0, -150], "mean_distance_from_Sc_to_its_6_nearest_O_Å": [2.111, 2.116, 2.12]}, "(+1/0)_above_the_valence_band_eV": [0.158, 0.175, 0.168], "(0/-1)_above_the_valence_band_eV": [7.675, 7.666, 7.593]}}, "run_times": ["HSE06 relaxation and search for lower states of the perfect supercell, in the DFT code (190 atoms): 35 s on one H200.", "HSE06 relaxation and search for lower states, in the DFT code, 3 runs (190 atoms): 24 to 70 s each on one H100.", "HSE06 relaxations and searches for lower states under strain of the perfect supercell, in the DFT code (190 atoms): 43 s on one H100.", "HSE06 relaxations and searches for lower states under strain of the perfect supercell, in the DFT code, 3 runs (190 atoms): 38 to 74 s each on one H200.", "HSE06 relaxations and searches for lower states under strain, in the DFT code, 3 runs (190 atoms): 145 to 376 s each on one H100.", "DD-r²SCAN relaxation and search for lower states of the perfect supercell, in the DFT code (190 atoms): 36 s on one H200.", "DD-r²SCAN relaxation and search for lower states, in the DFT code, 3 runs (190 atoms): 35 to 91 s each on one H100.", "r²SCAN relaxation and search for lower states of the perfect supercell, in the DFT code (190 atoms): 118 s on 8 vCPUs (AMD EPYC).", "r²SCAN relaxation and search for lower states, in the DFT code, 3 runs (190 atoms): 210 to 728 s each on 8 vCPUs (AMD EPYC 9755).", "HSEsol relaxation and search for lower states of the perfect supercell, in the DFT code (190 atoms): 35 s on one H200.", "HSEsol relaxation and search for lower states, in the DFT code, 3 runs (190 atoms): 38 to 70 s each on one H100."]}